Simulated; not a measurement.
{"property": "local vibrational modes of a defect", "host": "4H-SiC", "formula": "SiC", "defect": "P on a site of Si paired with an interstitial O", "symbol": "P_Si–O_i", "charge": "-1", "space_group_of_the_host": "P6_3mc", "series": ["Local modes of P on a site of Si paired with another defect, in 4H-SiC", "Local modes of P_Si–O_i in 4H-SiC, by charge", "Local modes of P_Si–O_i(-1) across hosts"], "method": "Every value is calculated by DFT, and not measured, in the plane-wave PAW program VASP 6.6.1, and is in the meta-GGA r²SCAN unless it's under another method's name. The cell has 96 sites, on the lattice of r²SCAN in our DFT code, with one mean-value k-point, a cutoff of 500 eV and the PAW files C_GW_new, O_GW_new, P_GW and Si. Its charge has a uniform background, and its forces no correction for that. Each run began with a rough one in PBEsol, from neutral atoms, whose mismatch in charge can set off a BRMIX warning there. The form and spin that it starts from were the lowest at this charge in HSE06, in a search of many sites, shapes and spins in our DFT code, on an earlier build, in which this charge is stable for some Fermi levels. That leaves out states whose carrier spreads into the host's bands. Such a search misses a lower form in about 4% of cases. r²SCAN relaxed that start, and moved each light atom (O#2 and P#1) by ±0.02 Å along three axes. The other force constants began as the perfect supercell's in r²SCAN, with guessed springs for new bonds. Those that a local mode needs were then calculated, by further moves along it, until at least 95% of it lay along calculated moves. That analysis is by our own code. To compare methods, the screened hybrid HSE06 and the GGAs PBEsol and RPBE were each set to relax the defect in that cell, and to move it there along the highest of those modes, up to three (only the highest of a degenerate set), allowing for a small change in their shape. All keep that one lattice. Each method's own would change its values. There is no dispersion term, spin–orbit coupling, temperature or zero-point expansion of the lattice.", "lab_check": "For modes of heavier atoms, r²SCAN passed a check against 45 measured lines in semiconductors, with none in an oxide. It found no mode for one. Its harmonic values of the rest were 2.0% off on average and 9% at worst, and its changes between defects in one host were 8% off, with the right sign in 269 of the 270 that were over 3%. HSE06 was about 2% off, and PBEsol and RPBE 3 to 4% too low. Over both H and heavier atoms, 45 isotope shifts were 4.6% off. Most of the measured lines were read in abstracts, reviews and tables, and no mode in a gap of the host's bands was among them.", "known_error": "In 95 defects in oxides, nitrides and other crystals with wide gaps, a cell of about twice this size changed local modes by 0.5% on average and 2.6% at most, but for one that relaxed otherwise. A 2×2×2 k-mesh changed those of about 120 defects by 0.2% on average and 3% at most. Harder PAW files at 950 eV changed 115 defects' modes by 0.5% on average and 7% at most. Moving every atom changed three defects' by at most 0.2%. A mode near a band's edge can count as local in one cell and not in another, and one can be missed if it's weakly localised, above all in a gap, or if it lies mostly on a displaced neighbour. Under 1,000 cm⁻¹ HSE06's values, which come from its forces, are now and then rough. ", "definitions": "A local mode here lies outside the perfect crystal's phonon bands (over 1% above their top, or in a gap and 2.5% clear of them), and has at least 30% of its kinetic energy on the light atoms and their neighbours. The defect's other atoms may have modes of their own, which are given apart, and only where they were calculated and lie over 2% above the bands. The point group is that of the atoms within about 3 Å of the defect, to 0.05 Å. Modes that it makes degenerate are given as one, at their mean, since the cell's shape and its k-points can split them, and can lower the point group too. Wavenumbers are harmonic unless they're called anharmonic, and are for each element's commonest isotope. Whether a mode shows in infrared absorption or Raman scattering isn't calculated. A light atom's force constants and own wavenumbers are with every other atom held, along its three principal axes, and aren't lines of a spectrum. Its quartiles are those of the wavenumbers among which its kinetic energy along that axis is shared once all atoms move. Inside the host's bands these are rough, since they rest mostly on the perfect crystal's force constants, and are no sharp lines. A small v is a vacancy.", "structure_in_r²SCAN": {"shape": "One P lies on a 4-fold site of Si, with 1 O at 1.78 Å and 4 C at 1.88 to 1.91 Å. One O lies between the sites, with 1 P at 1.78 Å, 3 Si at 1.78 to 1.80 Å and 5 C at 2.27 to 2.31 Å. Those two atoms are 1.78 Å apart.", "point_group": "Cs", "atoms_Å": {"P#1": "0.000 0.000 0.000", "O#2": "-0.002 1.671 0.614", "Si#3": "0.000 1.697 2.396", "Si#4": "-1.456 2.537 0.004", "Si#5": "1.456 2.537 0.004", "C#6": "1.580 0.706 -0.723", "C#7": "-1.581 0.706 -0.725", "C#8": "0.000 -0.218 1.878", "C#9": "-0.001 -1.803 -0.639", "C#10": "-1.639 2.629 1.937", "C#11": "1.637 2.628 1.936", "C#12": "-0.001 3.566 -0.740"}, "largest_force_left_eV/Å": 0.006}, "electrons_in_r²SCAN": {"net_spin_μB": 0, "least_gap_within_one_spin_at_the_k_point_eV": 3.01, "energies_of_other_net_spins_above_it_unrelaxed_eV": {"2 μB": 3.01}}, "top_of_the_host's_phonon_bands_in_r²SCAN": "956 cm⁻¹, from the force constants of a perfect cell of 160 sites. Those lack the long-range field of the longest longitudinal optical waves, which may lie higher, or in a gap. Without that field a gap among the optical bands can also close, and a mode in it then isn't listed.", "local_modes": [{"r²SCAN_wavenumber_cm⁻¹": 700, "degeneracy": 1, "lies": "in the gap between the host's phonon bands, from 627 to 740 cm⁻¹", "motion": "It's mostly a motion of other atoms, with under a tenth of its kinetic energy on O#2 and P#1.", "shares_of_its_kinetic_energy": {"C#9": 0.6}, "moves_for_a_longest_of_1": {"P#1": "0.00 0.07 0.02", "O#2": "0.01 0.07 0.04", "C#6": "0.04 0.13 0.02", "C#7": "-0.04 0.11 0.02", "C#8": "0.00 0.10 0.08", "C#9": "0.02 -0.94 -0.34", "C#10": "0.02 -0.01 0.05", "C#12": "0.02 -0.04 -0.03"}, "changes_of_bonds_with_those_moves": {"P#1–C#9": 1.07}, "isotopes_in_r²SCAN": [{"change": "¹³C in place of ¹²C at C#9", "wavenumber_cm⁻¹": 684, "shift_cm⁻¹": -16.3}], "by_method_cm⁻¹": {"r²SCAN": 700, "HSE06": 711, "PBEsol": 697, "RPBE": 702}, "methods'_range_as_%_of_their_mean": 2.0}, {"r²SCAN_wavenumber_cm⁻¹": 681, "degeneracy": 1, "lies": "in the gap between the host's phonon bands, from 627 to 740 cm⁻¹", "motion": "It's mostly a motion of other atoms, with under a tenth of its kinetic energy on O#2 and P#1.", "shares_of_its_kinetic_energy": {"C#11": 0.26, "C#10": 0.12, "Si#3": 0.09, "O#2": 0.06, "Si#5": 0.05, "C#6": 0.05, "C#12": 0.05, "C#8": 0.04, "Si#4": 0.03, "P#1": 0.02}, "moves_for_a_longest_of_1": {"P#1": "-0.07 -0.09 0.15", "O#2": "0.14 0.10 -0.37", "Si#3": "-0.09 -0.11 0.35", "Si#4": "-0.06 -0.07 0.22", "Si#5": "-0.18 -0.09 0.22", "C#6": "0.33 0.30 -0.02", "C#7": "-0.14 0.04 0.04", "C#8": "-0.05 -0.07 -0.38", "C#10": "-0.25 0.11 -0.63", "C#11": "0.48 0.26 -0.84", "C#12": "0.41 0.14 -0.06"}, "changes_of_bonds_with_those_moves": {"O#2–Si#3": 0.71, "O#2–Si#4": -0.12, "O#2–Si#5": -0.55, "P#1–C#6": 0.56, "P#1–C#7": 0.15, "P#1–C#8": -0.53}, "isotopes_in_r²SCAN": [{"change": "¹⁸O in place of ¹⁶O at O#2", "wavenumber_cm⁻¹": 679, "shift_cm⁻¹": -1.9}, {"change": "¹³C in place of ¹²C at C#11", "wavenumber_cm⁻¹": 674, "shift_cm⁻¹": -6.3}], "by_method_cm⁻¹": {"r²SCAN": 681, "HSE06": 689, "PBEsol": 672, "RPBE": 673}, "methods'_range_as_%_of_their_mean": 2.6}, {"r²SCAN_wavenumber_cm⁻¹": 661, "degeneracy": 1, "lies": "in the gap between the host's phonon bands, from 627 to 740 cm⁻¹", "shares_of_its_kinetic_energy": {"C#6": 0.46, "C#7": 0.1, "P#1": 0.09, "C#12": 0.06, "C#11": 0.06, "Si#5": 0.05}, "moves_for_a_longest_of_1": {"P#1": "-0.25 -0.09 0.01", "O#2": "0.17 0.00 -0.02", "Si#3": "0.05 0.01 0.00", "Si#4": "0.01 0.12 0.00", "Si#5": "0.04 -0.19 -0.09", "C#6": "0.46 0.89 0.02", "C#7": "0.21 -0.42 0.00", "C#8": "-0.05 0.02 0.03", "C#9": "0.10 0.11 0.01", "C#10": "0.00 0.01 -0.11", "C#11": "-0.13 -0.09 0.33", "C#12": "-0.37 0.01 0.00"}, "changes_of_bonds_with_those_moves": {"O#2–Si#4": 0.17, "O#2–Si#5": -0.18, "P#1–C#6": 0.97, "P#1–C#7": -0.51, "P#1–C#9": -0.19}, "isotopes_in_r²SCAN": [{"change": "¹³C in place of ¹²C at C#6", "wavenumber_cm⁻¹": 647, "shift_cm⁻¹": -14.1}], "by_method_cm⁻¹": {"r²SCAN": 661, "HSE06": 674, "PBEsol": 653, "RPBE": 655}, "methods'_range_as_%_of_their_mean": 3.2}, {"r²SCAN_wavenumber_cm⁻¹": 657, "degeneracy": 1, "lies": "in the gap between the host's phonon bands, from 627 to 740 cm⁻¹", "motion": "It's mostly a motion of other atoms, with under a tenth of its kinetic energy on O#2 and P#1.", "shares_of_its_kinetic_energy": {"C#7": 0.42, "P#1": 0.08, "C#6": 0.07, "C#10": 0.07, "Si#4": 0.04, "C#11": 0.03, "C#9": 0.03}, "moves_for_a_longest_of_1": {"P#1": "0.10 -0.23 0.09", "O#2": "-0.08 0.03 -0.14", "Si#3": "-0.01 0.07 0.03", "Si#4": "-0.03 -0.16 -0.11", "Si#5": "0.02 -0.04 -0.08", "C#6": "0.22 0.36 0.03", "C#7": "-0.50 0.87 0.04", "C#8": "0.02 -0.08 -0.14", "C#9": "-0.05 0.26 0.02", "C#10": "0.19 -0.12 0.34", "C#11": "-0.16 -0.10 0.20", "C#12": "0.14 0.04 -0.02"}, "changes_of_bonds_with_those_moves": {"P#1–O#2": 0.17, "O#2–Si#3": 0.17, "O#2–Si#4": -0.15, "P#1–C#6": 0.34, "P#1–C#7": 0.94, "P#1–C#8": -0.24, "P#1–C#9": -0.44}, "isotopes_in_r²SCAN": [{"change": "¹³C in place of ¹²C at C#7", "wavenumber_cm⁻¹": 645, "shift_cm⁻¹": -12.6}]}, {"r²SCAN_wavenumber_cm⁻¹": 652, "degeneracy": 1, "lies": "in the gap between the host's phonon bands, from 627 to 740 cm⁻¹", "motion": "It's mostly a motion of other atoms, with under a tenth of its kinetic energy on O#2 and P#1.", "shares_of_its_kinetic_energy": {"C#8": 0.55, "P#1": 0.07, "Si#3": 0.06, "C#11": 0.03, "C#10": 0.02}, "moves_for_a_longest_of_1": {"P#1": "0.02 -0.12 -0.19", "O#2": "-0.01 -0.02 0.12", "Si#3": "-0.01 -0.21 -0.03", "C#6": "0.02 0.06 -0.01", "C#7": "-0.06 0.15 -0.01", "C#8": "-0.01 0.58 0.81", "C#9": "-0.01 0.16 0.10", "C#10": "-0.15 0.06 -0.13", "C#11": "0.16 0.07 -0.16"}, "changes_of_bonds_with_those_moves": {"P#1–O#2": 0.2, "O#2–Si#3": -0.16, "P#1–C#8": 0.91, "P#1–C#9": -0.36}, "isotopes_in_r²SCAN": [{"change": "¹³C in place of ¹²C at C#8", "no_value": "It then mixes with other modes, or no longer counts as local."}]}], "light_atoms_in_r²SCAN": [{"atom": "O#2", "neighbours_Å": {"P#1": 1.78, "Si#3": 1.782, "Si#4": 1.799, "Si#5": 1.802}, "principal_axes": [{"axis": "0.03 -0.12 0.99", "force_constant_eV/Å²": 25.2, "own_wavenumber_cm⁻¹": 655, "quartiles_cm⁻¹": [530, 570, 820]}, {"axis": "0.98 -0.17 -0.05", "force_constant_eV/Å²": 22.4, "own_wavenumber_cm⁻¹": 618, "quartiles_cm⁻¹": [480, 530, 700]}, {"axis": "0.17 0.98 0.11", "force_constant_eV/Å²": 21.9, "own_wavenumber_cm⁻¹": 610, "quartiles_cm⁻¹": [430, 540, 610]}]}, {"atom": "P#1", "neighbours_Å": {"O#2": 1.78, "C#6": 1.876, "C#7": 1.877, "C#8": 1.891, "C#9": 1.913}, "principal_axes": [{"axis": "-1.00 -0.02 0.03", "force_constant_eV/Å²": 29.5, "own_wavenumber_cm⁻¹": 509, "quartiles_cm⁻¹": [370, 480, 590]}, {"axis": "0.03 -0.38 0.92", "force_constant_eV/Å²": 28.6, "own_wavenumber_cm⁻¹": 501, "quartiles_cm⁻¹": [360, 440, 570]}, {"axis": "-0.01 0.92 0.38", "force_constant_eV/Å²": 24.1, "own_wavenumber_cm⁻¹": 460, "quartiles_cm⁻¹": [300, 390, 530]}]}], "bonds_by_method_Å": {"P#1–O#2": {"r²SCAN": 1.78, "HSE06": 1.775, "PBEsol": 1.785, "RPBE": 1.792}}, "host_crystal": {"primitive_cell_Å": ["3.0779 0.0000 0.0000", "-1.5390 2.6655 0.0000", "0.0000 0.0000 10.0772"], "supercell_matrices": {"96 sites": [[4, 2, 0], [-2, 2, 0], [1, 2, 1]]}}, "run_times": ["r²SCAN relaxation, force constants and local modes, in VASP, in the small cell (97 atoms): 6,606 s on 16 vCPUs (AMD EPYC).", "HSE06 relaxation and displacements, in VASP, in the small cell (97 atoms): 1,349 s on 32 vCPUs (AMD EPYC).", "PBEsol relaxation and displacements, in VASP, in the small cell (97 atoms): 287 s on 16 vCPUs (AMD EPYC).", "RPBE relaxation and displacements, in VASP, in the small cell (97 atoms): 274 s on 16 vCPUs (AMD EPYC).", "r²SCAN single point at another spin, in VASP, in the small cell (97 atoms): 156 s on 16 vCPUs (AMD EPYC)."]}